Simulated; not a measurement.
{"property": "nucleation of a metal on a surface: a small cluster, flat against heaped", "metal": "Pd", "atoms": 5, "substrate": "α-cristobalite SiO₂(101) with 2.4 OSiMe₃ and 2.4 OH per nm²", "series": ["Pd clusters on α-cristobalite SiO₂(101) with 2.4 OSiMe₃ and 2.4 OH per nm², by the number of atoms", "Clusters of 5 atoms on α-cristobalite SiO₂(101) with 2.4 OSiMe₃ and 2.4 OH per nm², by the metal", "Clusters of 5 Pd atoms, by the substrate"], "slab": "The slab was cut from the bulk crystal, with two sheets of tetrahedra. Its lowest layers are held at the bulk's places, and their cut bonds are capped with H. Its top was annealed with the learned potential PET-MAD-S 1.6, and r²SCAN+rVV10 then chose among several forms. SiMe₃ took the place of H in half of the silanols. Its cell has 160 atoms. The groups are crowded, and this is one of several ways to place them.", "method": "Plane-wave PAW DFT, with a dipole correction, a 2×2 k-mesh and 0.03 eV of Gaussian smearing, from which the energies are extrapolated to none. r²SCAN+rVV10 (cutoff 570 eV) chose the structures. PBEsol (510 eV) and rev-vdW-DF2 (510 eV) relaxed those again wherever they give a value, with no wider search. All are on r²SCAN+rVV10's lattice. In the DFT code each final energy had a search for lower electronic states with collinear spins, which doesn't try every magnetic order. There is no spin–orbit, zero-point or thermal term, and no vibrations were calculated. The free atom is in each method's lowest state, which needn't be the real atom's.", "search": "The learned potentials PET-MAD-S v1.6.0 and PET-OMat-S v1.0.0 (with D3) and a third one relaxed 506 random, grown and altered starts, and any that split or came within 4.3 Å of its periodic image was dropped. r²SCAN+rVV10 at 450 eV on a 1×1 k-mesh shifted off Γ began to relax 21 of their low structures, and went on with 6, of which 3 had the full settings. A potential also chose some of the relaxations' steps, but every structure here ends on DFT's own forces (at most 0.06 eV/Å, or 0.08 in the other relaxed methods).", "definitions": "A cluster is heaped if an atom sits on top of others, or stands over 1.2 Å above one and clearly further from the slab, so an upright one counts. Any other is called flat, and can be tilted, puckered or even three-dimensional. Either may be a saddle. One under which a bond of the slab has parted counts apart, as reacted. Reactions, alloying and defects weren't searched for. But for their difference, the energies are of the lower of flat and heaped, and a positive binding is a gain.", "known_errors": "This method missed our own marks against measurements. In r²SCAN+rVV10, dimers' binding on metals had a median error of 47% (0.09 eV; always guessing the measured median gives 34%), too strong in 6 of 14, with the right sign in 10 of 11 changes over 0.1 eV. Lone atoms' binding, nearly all on metals, had a median error of 26% (0.53 eV; always guessing the measured median gives 15%), too strong in 21 of 26, with the right sign in 48 of 62 changes over 0.1 eV. Whether the flat cluster of six is the lower gave the observed wetting in 50 of 59 pairs, and wrongly said 'wets' in 9 and 'does not wet' in 0, while guessing that metals alone are wetted gets 50. No nitride, silica or passivated face was among these. A search of twice the effort from another seed, on 25 random pairs of this sort, ended over 0.1 eV lower for 8 of 129 structures and as much higher for 1 (by at most 1.2 eV, or 11% of that one's binding against free atoms). It found 6 forms that the first hadn't, and missed 3. With a denser mesh (and a metal one layer thicker) or a wider sheet, the binding per atom of 12 clusters of four against free atoms moved by at most 0.09 eV (2%). Heaped less flat moved by at most 0.11 eV (10% of its mean size), but for one case whose new search missed the lowest heap, by 2.0 eV.", "doubts": ["Bulk Pd is magnetic in r²SCAN+rVV10, which the real metal isn't.", "Some of these results are doubtful; see the notes after them."], "note": "Its flat form's atoms differ in height by 1.4 Å, so that form isn't a level layer.", "energies_eV": {"heaped less flat, for the whole cluster (positive if flat is lower)": {"r²SCAN+rVV10": -1.36, "rev-vdW-DF2": -1.27}, "binding per atom, against lone adatoms": {"r²SCAN+rVV10": 0.66, "PBEsol": 0.48, "rev-vdW-DF2": 0.65}, "binding of the last atom, against a lone adatom": {"r²SCAN+rVV10": 0.92, "PBEsol": 0.85, "rev-vdW-DF2": 1.01}, "energy per atom over the bulk metal": {"r²SCAN+rVV10": 1.9, "PBEsol": 1.94, "rev-vdW-DF2": 1.83}, "binding per atom, against free atoms": {"r²SCAN+rVV10": 2.54, "PBEsol": 2.51, "rev-vdW-DF2": 2.2}, "binding against two clusters, of 3 and 2 atoms": {"r²SCAN+rVV10": 2.11, "PBEsol": 1.63, "rev-vdW-DF2": 1.98}}, "agreement_on_the_sign": {"heaped less flat, for the whole cluster (positive if flat is lower)": "all 2 methods agree", "binding per atom, against lone adatoms": "all 3 methods agree"}, "changes_of_form": ["In PBEsol the flat cluster reacted with the surface."], "structures_in_r²SCAN+rVV10": {"surface_cell_ang": [[12.86, 0.0], [-2.05, 12.69]], "flat": {"shape": "three-dimensional", "raised_atoms": 0, "distances_between_neighbours_ang": [2.48, 2.49, 2.54, 2.59, 2.61, 2.7], "each_atom's_nearest_in_the_slab_ang": ["H 2.06, O 2.32", "H 2.39, H 2.65, H 2.72", "H 1.73, O 2.13, C 2.25", "H 1.93, H 1.99, C 2.35", "H 2.01, H 2.06, C 2.44"], "heights_over_the_clean_slab's_highest_atom_but_H_ang": [-2.0, -0.63, -1.8, -1.12, -1.02], "largest_move_of_a_slab_atom_but_H_ang": 0.72, "bader_charge_e": 0.05, "atoms'_Hirshfeld_moments_muB": [0.0, 0.0, 0.0, 0.0, 0.0], "moment_of_the_cell_muB": 0.0, "highest_filled_and_lowest_empty_level_on_the_mesh_from_the_vacuum_eV": [-3.78, -3.32], "binding_within_the_cluster_lifted_off_and_frozen_eV": 8.16, "binding_of_that_frozen_cluster_to_the_slab_eV": 3.19, "distance_to_its_periodic_image_ang": 8.1, "atoms_from_its_middle_ang": ["Pd -1.14 1.76 -0.68", "Pd -0.07 -0.03 0.68", "Pd 2.20 0.36 -0.49", "Pd 1.59 -2.09 0.19", "Pd -2.59 0.00 0.30"], "nearest_slab_atoms_ang": ["H 2.51 0.23 1.21", "H 0.95 -3.59 1.22", "H 1.59 -3.96 -0.49", "H -2.98 -1.86 0.94", "H -4.33 -0.65 1.18", "H 0.05 0.38 -1.67", "O 0.91 0.08 -2.15", "C 3.63 0.62 1.24", "O -2.59 2.99 -2.00", "C 1.03 -4.37 0.40", "C -4.05 -1.72 1.22", "H -1.55 3.79 0.62", "O 4.63 0.53 -1.45", "H 0.96 2.39 1.40", "H -1.31 -2.40 0.04", "Si 4.74 1.44 -0.05", "O 0.84 3.65 -1.41", "H 4.14 -0.28 1.61", "H -2.94 3.85 -1.72", "H 3.84 -2.66 -1.75", "H 3.52 1.32 2.07", "O -1.98 1.08 -3.60", "H 1.65 -5.16 0.81", "C -1.04 4.75 0.45", "H -0.95 -2.85 -1.60", "H -4.12 -1.99 2.28", "H 3.39 3.34 -0.95", "C -1.46 -3.20 -0.69", "Si 0.75 4.44 0.07", "Si -2.78 2.46 -3.54"]}, "heaped": {"shape": "three-dimensional", "raised_atoms": 1, "distances_between_neighbours_ang": [2.55, 2.56, 2.58, 2.59, 2.59, 2.66, 2.67, 2.72, 2.73], "each_atom's_nearest_in_the_slab_ang": ["H 2.15, H 2.25, H 2.38", "H 2.79", "H 2.06, C 2.54, O 2.72", "H 2.07, O 2.38", "H 2.02, H 2.06, C 2.39"], "heights_over_the_clean_slab's_highest_atom_but_H_ang": [-0.55, 0.49, -1.87, -1.68, -1.26], "largest_move_of_a_slab_atom_but_H_ang": 0.57, "bader_charge_e": 0.08, "atoms'_Hirshfeld_moments_muB": [0.4, 0.4, 0.4, 0.5, 0.2], "moment_of_the_cell_muB": 2.0, "highest_filled_and_lowest_empty_level_on_the_mesh_from_the_vacuum_eV": [-3.64, -3.28], "binding_within_the_cluster_lifted_off_and_frozen_eV": 10.07, "binding_of_that_frozen_cluster_to_the_slab_eV": 2.64, "distance_to_its_periodic_image_ang": 8.6, "atoms_from_its_middle_ang": ["Pd 2.10 -0.16 0.42", "Pd -0.26 0.02 1.47", "Pd 0.08 -1.28 -0.90", "Pd 0.24 1.26 -0.70", "Pd -2.15 0.16 -0.29"], "nearest_slab_atoms_ang": ["H -4.02 -0.22 0.37", "H 0.61 -3.11 -0.09", "H -3.82 1.35 -0.58", "H 0.33 3.07 0.30", "H 2.80 1.75 1.12", "H 2.22 -0.56 -1.79", "O -0.78 2.51 -2.45", "H 4.46 0.03 0.25", "C -4.41 0.81 0.19", "H 1.20 -3.39 -1.78", "C 0.56 -3.78 -0.98", "H -0.46 -3.87 -1.33", "O -1.04 -1.93 -3.30", "H -1.78 -2.27 0.99", "H -4.32 1.37 1.13", "C 0.86 4.03 0.09", "O 3.02 -0.66 -2.38", "H -1.30 3.30 -2.26", "C 3.33 2.72 1.10", "O 0.00 0.47 -3.86", "O 2.81 3.01 -1.76", "H 0.33 4.55 -0.71", "C 5.46 -0.03 0.73"]}}, "lone_adatom": {"binding_against_the_free_atom_eV": {"r²SCAN+rVV10": 1.89, "PBEsol": 2.02, "rev-vdW-DF2": 1.55}, "in_r²SCAN+rVV10": {"each_atom's_nearest_in_the_slab_ang": ["H 1.88, H 1.91, H 2.03, C 2.31, C 2.32"], "heights_over_the_clean_slab's_highest_atom_but_H_ang": [-1.42], "largest_move_of_a_slab_atom_but_H_ang": 0.6, "bader_charge_e": 0.0, "atoms'_Hirshfeld_moments_muB": [0.0], "moment_of_the_cell_muB": 0.0, "highest_filled_and_lowest_empty_level_on_the_mesh_from_the_vacuum_eV": [-4.72, -1.04]}}, "free_atom's_unpaired_electrons": {"r²SCAN+rVV10": 0.0, "PBEsol": 0.0, "rev-vdW-DF2": 0.0, "HSE06+D3(BJ)": 0.0}, "bulk_metal_cohesive_energy_eV": {"r²SCAN+rVV10": 4.44, "PBEsol": 4.44, "rev-vdW-DF2": 4.02}, "clean_slab_in_r²SCAN+rVV10": {"band_edges_from_the_vacuum_on_a_2x2_mesh_through_Gamma_eV": [-6.86, -0.93]}, "other_runs": "Those of the lone adatom, the clean slab and the other references are in this pair's record of two atoms, and each smaller cluster's in its own.", "notes_on_the_results": {"doubts": ["Under the lone adatom, a slab atom over 4.5 Å away moved by 0.6 Å, so its energy may include a change of the surface itself.", "The lone adatom lies 1.4 Å below the slab's highest atom but H, and so in the surface or a hollow of it.", "Under the flat cluster of 4, a slab atom over 4.5 Å away moved by 0.5 Å, so its energy may include a change of the surface itself.", "An atom of the flat cluster of 4 lies 2.0 Å below the slab's highest atom but H, and so in the surface or a hollow of it.", "Under the heaped cluster of 4, a slab atom over 4.5 Å away moved by 0.5 Å, so its energy may include a change of the surface itself.", "An atom of the heaped cluster of 4 lies 2.1 Å below the slab's highest atom but H, and so in the surface or a hollow of it.", "Under the flat cluster, a slab atom over 4.5 Å away moved by 0.7 Å, so its energy may include a change of the surface itself.", "An atom of the flat cluster lies 2.0 Å below the slab's highest atom but H, and so in the surface or a hollow of it.", "An atom of the heaped cluster lies 1.9 Å below the slab's highest atom but H, and so in the surface or a hollow of it.", "With 1, 2 and 3 Pd a reacted structure lies lower in r²SCAN+rVV10, so the intact ones that the energies use are only metastable.", "The program questioned the state or energy of the heaped cluster in PBEsol (unconfirmed_state)."]}, "run_times": ["relaxations with a learned potential, and not DFT, 5 runs (165 atoms): 1 to 43 s each on one shared H100.", "search for a cluster's structures on the learned potential PET-MAD-S v1.6.0 (165 atoms): 2,287 s on 8 vCPUs (AMD EPYC).", "search for a cluster's structures on the learned potential PET-OMat-S v1.0.0 (165 atoms): 1,836 s on 8 vCPUs (AMD EPYC).", "r²SCAN+rVV10 points of a first look at a cluster, in the DFT code, 8 runs (165 atoms): 13 to 18 s each on one H100.", "r²SCAN+rVV10 points of a first look at a cluster (first steps chosen on PET-MAD-S v1.6.0, corrected to them), in the DFT code, 4 runs (165 atoms): 22 to 29 s each on one H100.", "r²SCAN+rVV10 points of a first look at a cluster (first steps chosen on PET-OMat-S v1.0.0, corrected to them), in the DFT code, 8 runs (165 atoms): 20 to 25 s each on one H100.", "relaxation of a cluster on the slab, with no result as it stopped with an error: 4 s on one H100.", "r²SCAN+rVV10 points of a first look at a cluster, in the DFT code (165 atoms): 189 s on 8 vCPUs (AMD EPYC 9755).", "r²SCAN+rVV10 points that relax a cluster (first steps chosen on PET-MAD-S v1.6.0, corrected to them), in the DFT code (165 atoms): 66 s on one H100.", "r²SCAN+rVV10 points that relax a cluster, in the DFT code, 5 runs (165 atoms): 15 to 21 s each on one H100.", "r²SCAN+rVV10 points that relax a cluster, with the search for lower states, in the DFT code, 3 runs (165 atoms): 42 to 54 s each on one H100.", "PBEsol points that relax a cluster, with the search for lower states, in the DFT code, 4 runs (165 atoms): 41 to 86 s each on one H100.", "rev-vdW-DF2 points that relax a cluster, with the search for lower states, in the DFT code, 2 runs (165 atoms): 50 to 63 s each on one H100.", "r²SCAN+rVV10 single points of a cluster lifted off its slab, with the search for lower states, in the DFT code, 2 runs (5 atoms): 12 to 17 s each on one H100."]}